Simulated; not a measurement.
{"title": "Diffusion of W through TiC, as an interstitial", "series": ["Guests in TiC, between the sites", "W in conducting carbides, between the sites"], "method": "Plane-wave PAW DFT in our DFT code, in a neutral periodic cell of the ideal crystal, of fixed size, at 0 K, with no zero-point energy or spin–orbit coupling. The learned potential PET-OMat-S 1.0 proposed starting structures, and gives none of the values. r²SCAN relaxed them with quicker settings: a 2×2×2 k-mesh, a smearing of 0.2 eV, coarser grids, larger cores for a host's late metals, and plane waves that fade out around 390 eV. r²SCAN's energies are single points at those structures, on a 6×6×6 mesh (interpolated from a coarser one) with that cutoff at 390 eV and a search for lower electronic and magnetic states, and are extrapolated from a smearing of 0.1 eV to none. PBEsol, RPBE and optB86b-vdW gave single points on the coarse mesh, with spin only where r²SCAN has moments and with those structures stretched to each one's own lattice, and take r²SCAN's correction for the mesh. HSE06 did likewise at r²SCAN's lattice, for r²SCAN's lowest form and highest saddle alone, though a hybrid on so coarse a mesh is unreliable in a conductor.", "search": "The potential found 15 forms and tried 90 paths between them. r²SCAN then made 21 relaxations, screened the saddles that could matter by single points, and made 9 climbing-image elastic bands, from bent starts. No saddle's vibrations were calculated. The search lets the guest push out a host atom that stays near, but adds no other defect to the ideal crystal. This is diffusion through the perfect lattice, while in a real film grain boundaries are often much faster.", "definitions": "The migration barrier is the highest saddle of the lowest path found on which the guest can travel without end, over the defect's lowest form. The highest saddle over the guest's own element is the solution energy plus the barrier. The guest comes from body-centred cubic W. The host's formation energy takes its carbon from diamond. A relaxation volume is by how much the defect would swell a free crystal, and directions are on the conventional cell's three axes.", "known_errors": "Interstitials' barriers in compounds haven't been checked against measurements. In tests, a final mesh 1.6 times as dense moved 9 barriers by 0.01 eV on average (0.4% of their size, and 0.03 eV at most), and 21 vacancies' formation energies by 0.03 eV on average (1.4% of their size, and 0.13 eV at most). Cells of twice the size moved 14 barriers by 0.09 eV on average (3.0% of their size, and 0.39 eV at most), and 12 vacancies' formation energies by 0.07 eV on average (2.3% of their size, and 0.29 eV at most). VASP in our DFT code's place moved 7 barriers by 0.01 eV on average (0.3% of their size, and 0.02 eV at most), and 4 vacancies' formation energies by 0.01 eV on average (0.3% of their size, and 0.02 eV at most). The search can miss a lower path or form. Of 53 routes that a test searched again, twice as hard and with other potentials, 4 ended with a saddle or a resting form over 0.1 eV lower, and 2 with one that much higher, by up to 23% of the barrier. ", "host": {"name": "TiC", "structure": "rock salt", "space_group": "Fm-3m (225)", "r²SCAN lattice constants, Å": [4.328, 4.328, 4.328], "r²SCAN bulk modulus, GPa": 263, "supercell": "128 sites, at least 12.24 Å from their images", "formation energy, eV per atom": {"r²SCAN": -1.04, "PBEsol": -0.93, "RPBE": -0.88, "optB86b-vdW": -0.97}, "r²SCAN mean Bader charges, e": {"Ti": 1.79, "C": -1.79}, "r²SCAN chemical potentials, in eV from the pure elements'": {"Ti-rich (where C vacancies cost nothing)": {"Ti": -1.29, "C": -0.8}, "C-rich": {"Ti": -2.09, "C": 0.0}}}, "values": {"migration barrier, eV": {"r²SCAN": 2.07, "PBEsol": 2.13, "RPBE": 1.85, "optB86b-vdW": 2.03, "HSE06": 2.13}, "solution energy, eV": {"r²SCAN": 8.76, "PBEsol": 8.77, "RPBE": 8.41, "optB86b-vdW": 8.67}, "highest saddle over the guest's own element, eV": {"r²SCAN": 10.83, "PBEsol": 10.89, "RPBE": 10.26, "optB86b-vdW": 10.71}, "directions": "That barrier is for travel in all three dimensions.", "with the guest never resting on a host atom's site": {"lowest such form over the lowest of all, eV": {"r²SCAN": 1.5, "PBEsol": 1.85, "RPBE": 1.4, "optB86b-vdW": 1.7}, "migration barrier from that form, eV": {"r²SCAN": 1.53, "PBEsol": 0.96, "RPBE": 1.25, "optB86b-vdW": 1.09}}, "agreement": "r²SCAN, PBEsol, RPBE and optB86b-vdW put the migration barrier from 1.85 to 2.13 eV, a spread of 14% of r²SCAN's value."}, "rates": {"about": "Each is log₁₀ of a rate in s⁻¹, as ν exp(−E/kT) with that functional's energy. ν is 3.6 THz, the frequency in a sine-shaped well of the limiting hop's r²SCAN height, length and mass. That leaves out the entropy and the number of equivalent hops, which can add two or more decades, and an error of 0.1 eV is 0.75 decades at 400 °C.", "one interstitial's passages over the highest saddle": {"100 °C": {"r²SCAN": -15.4, "PBEsol": -16.2, "RPBE": -12.4, "optB86b-vdW": -14.9}, "400 °C": {"r²SCAN": -2.9, "PBEsol": -3.4, "RPBE": -1.3, "optB86b-vdW": -2.7}, "800 °C": {"r²SCAN": 2.8, "PBEsol": 2.6, "RPBE": 3.9, "optB86b-vdW": 3.0}}}, "the lowest form, in r²SCAN": {"form": "The guest is on a site of Ti, 0.07 Å from its centre. An atom of Ti (3.7 Å from the guest) lies off the sites, 1.93 Å from an atom of C.", "guest's nearest atoms' distances, Å": {"C": [2.09, 2.12, 2.13, 2.16, 2.19, 2.2]}, "guest's Bader charge, e": 1.89, "guest's Bader volume, Å³": 11.0, "guest's moment, μB": 0.0, "relaxation volume, Å³": 22.7, "atoms around the guest (x y z from it, Å)": "C -0.02 -2.09 0.03; C -0.01 0.05 -2.12; C 2.12 0.05 0.02; C -0.01 2.16 0.00; C -2.19 0.00 0.01; C 0.00 0.00 2.20; Ti -0.01 -2.12 -2.15; Ti 2.16 -2.12 0.02; Ti 2.16 0.06 -2.15; Ti -2.20 -2.14 0.03; Ti -0.03 -2.13 2.20; Ti -2.21 0.01 -2.19; Ti -0.02 2.23 -2.17; Ti 2.19 0.02 2.21; Ti -2.20 0.03 2.21; Ti 2.18 2.24 0.02; Ti -2.42 1.99 -0.21; Ti 0.21 2.01 2.42"}, "the highest saddle, in r²SCAN": {"on a hop in which": "an atom of Ti moves 1.83 Å and the guest moves 1.78 Å", "guest's nearest atoms' distances, Å": {"C": [1.91, 1.91, 2.15, 2.4], "Ti": [2.19, 2.26]}, "guest's Bader charge, e": 1.04, "guest's Bader volume, Å³": 11.6, "guest's moment, μB": 0.0, "relaxation volume, Å³": 27.8, "atoms around the guest (x y z from it, Å)": "C -0.33 -1.14 -1.50; C -0.33 1.50 1.14; C 1.69 -0.93 0.94; Ti -0.35 -1.52 1.53; Ti -0.36 1.58 -1.57; C 1.75 1.17 -1.16; Ti 1.98 -1.05 -1.34; Ti 1.98 1.34 1.06; C -2.31 -0.95 0.95; Ti -2.45 1.26 0.98; Ti -2.46 -0.98 -1.26; C -2.43 1.24 -1.24; Ti -0.30 -3.20 -1.24; Ti -0.29 1.25 3.20; C -0.30 -3.34 0.97; C -0.30 -0.96 3.35"}, "path": {"about": "Energies here are r²SCAN's with the quicker settings, over form A, which is the lowest with the final ones. These hops can be repeated without end, and each round advances the guest by 3.06 Å along [0 1 -1] on average.", "forms": {"A": {"energy, eV": 0.0, "form": "The guest is on a site of Ti, 0.07 Å from its centre. An atom of Ti (3.7 Å from the guest) lies off the sites, 1.93 Å from an atom of C."}, "B": {"energy, eV": 0.17, "form": "The guest is on a site of Ti, 0.46 Å from its centre. An atom of Ti (2.4 Å from the guest) lies off the sites, 1.93 Å from an atom of C."}, "C": {"energy, eV": 1.55, "form": "The guest lies off the sites, 1.86 Å from the nearest."}}, "hops": [{"from": "B", "to": "C", "in which": "an atom of Ti moves 1.83 Å and the guest moves 1.78 Å", "top, eV": 2.24}, {"from": "C", "to": "B", "in which": "an atom of Ti moves 1.83 Å and the guest moves 1.78 Å", "top, eV": 2.24}]}, "run_times": ["r²SCAN relaxation of the perfect supercell, in our DFT code (128 atoms): 61 s on 16 vCPUs (AMD EPYC).", "r²SCAN single points at the full cutoff, on the fine mesh with a search for lower electronic states, and on the coarse mesh, in our DFT code, 4 runs (128 to 129 atoms): 324 to 438 s each on 32 vCPUs (AMD EPYC).", "single points in PBEsol, RPBE, optB86b-vdW, in our DFT code (128 atoms): 114 s on 8 vCPUs (AMD EPYC).", "relaxations of a reference crystal or molecule in each functional, in our DFT code, 8 runs (1 to 8 atoms): 4 to 12 s each on 8 vCPUs (AMD EPYC).", "a search for forms and paths with the learned potential PET-OMat-S 1.0, which only proposes structures (129 atoms): 1,584 s on 8 vCPUs (AMD EPYC).", "a stretch of the search for the lowest path, which is many r²SCAN relaxations and elastic bands, in our DFT code, 3 runs (129 atoms): 1,411 to 3,570 s each on 16 vCPUs (AMD EPYC).", "r²SCAN single points at the full cutoff, on the fine mesh with a search for lower electronic states, and on the coarse mesh, in our DFT code (129 atoms): 31 s on one H100.", "single points in PBEsol, RPBE, optB86b-vdW, in our DFT code (129 atoms): 21 s on one H100.", "single points in HSE06, in our DFT code (129 atoms): 44 s on one H100."]}